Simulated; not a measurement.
{"title": "B dissolved in TiAl, between its sites and at its vacancies", "series": ["B in intermetallic compounds, at vacancies", "B in intermetallic compounds, between the sites", "Light impurities in TiAl, at Al vacancies", "Light impurities in TiAl, at Ti vacancies", "Light impurities in TiAl, between the sites"], "method": "Plane-wave PAW DFT in VASP 6.6.1, in a neutral periodic cell of the ideal crystal, of fixed size, with no spin–orbit coupling. The supercells have no spin, though PBEsol tested the guest's main structures for a moment. The learned potentials PET-MAD-S 1.6 and PET-OMat-S 1.0 proposed structures and shaped the optimiser's steps, and give none of the values. r²SCAN relaxed them with quicker settings: a coarse 2×2×2 k-mesh, a smearing of 0.2 eV, a cutoff of 400 eV, and softer PAW datasets, some with fewer semicore shells. Those also gave the guest's force constants, by central differences with the host held still. Its final energies are single points at 500 eV, with the recommended or harder datasets, on a 5×5×4 mesh in the coarse mesh's density (Harris's energy), extrapolated from a smearing of 0.1 eV to none. For those each structure was given any symmetry that it had within 0.1 Å, and stretched to those datasets' lattice, which was relaxed at 800 eV. r²SCAN+rVV10, PBEsol and RPBE gave single points at those structures on the coarse mesh, stretched to each one's own lattice (for r²SCAN+rVV10 only to first order, by the pressure), and take r²SCAN's correction for the mesh and its force constants. Each relaxed its own gases and elements.", "search": "Each potential relaxed the guest from starts all over the crystal and within 2.8 Å of each vacancy, and shook the lowest forms. Forms with a neighbour of another element in the vacancy, and the guest at that neighbour's site, were also sought. r²SCAN screened the unlike low ones by single points, and relaxed the likeliest. A lower form can be missed, and the guest meets no other defect or guest. Twenty random cases were searched again, harder and from another seed but with the same potentials. They gave no lower interstitial, and one trap that was 0.04 eV lower. ", "definitions": "A solution energy is that of putting one guest atom in the crystal, in the lowest form found, and is positive where that costs energy. It's static unless it has the zero-point energies, of the guest and the gas alone. At a vacancy the guest may take the empty site or lie beside it, and the removed atom joins its own pure element (face-centred cubic Al; hexagonal close-packed Ti), so those energies are lower in a crystal that is poor in that element, and the sites are not for one equilibrium. A binding energy is that gained when an interstitial guest meets a vacancy that is already there. A solubility is the guests per host atom in equilibrium with 1 bar of each named gas, for an ideal gas and guests that don't meet. Above about −2 it only says how far the guest's activity must fall for the solution to be dilute, and any compound that the guest forms with the host would cap it. Values at a temperature count the guest's own harmonic vibrations and its equivalent places, but not the host's vibrations, expansion, melting or changes of phase, which can be worth a decade or two. A relaxation volume is the defect's swelling of the crystal at a fixed shape: the rise in the cell's pressure times its volume, over the bulk modulus for an even scaling of the perfect crystal. A free crystal's can differ much where the crystal is anisotropic or its atoms shift under pressure, and a small one even in sign. The strain energy is roughly what the even swelling would release, and hasn't been taken off.", "known_errors": "We found no sound measurement for this sort of guest and host, so these values are unchecked. In tests, a still finer mesh moved solution and binding energies by up to 0.07 eV (6%) in eight cases, harder datasets at 600 eV by up to 0.04 eV (1%) in six, and a self-consistent density moved five solution energies by up to 0.03 eV (1%). Seventeen metals' vacancies were within 3% of a second program's. The fine mesh's own correction can be 0.6 eV (20 to 60%), so the other methods, which borrow it, aren't wholly independent. The cell's size wasn't tested. Relaxation volumes come from the coarse mesh, and were up to 12% off for five interstitials, and probably about 20% for copper's vacancy, though one doubtful test gave 50%.", "doubts": ["In tests with spin in another program, r²SCAN gave this crystal moments, alone or around a vacancy, which are probably an error of that functional. These runs leave them out.", "Some of these results are doubtful; see the notes after them."], "host": {"name": "TiAl", "structure": "CuAu type", "space_group": "P4/mmm (123)", "r²SCAN lattice constants, Å": [2.812, 2.812, 4.065], "r²SCAN bulk modulus, under a uniform stretch with no relaxation, GPa": 121, "supercell": "96 sites, about 11 Å or more from their images", "formation energy, eV per atom": {"r²SCAN": -0.45, "r²SCAN+rVV10": -0.45, "PBEsol": -0.41, "RPBE": -0.4}, "r²SCAN mean Bader charges, e": {"Ti": 0.76, "Al": -0.76}}, "forms": {"as an interstitial": {"solution energy, eV": {"from α-rhombohedral B": {"static": {"r²SCAN": 0.08, "r²SCAN+rVV10": 0.09, "PBEsol": 0.05, "RPBE": 0.06}}, "from B₂H₆, leaving H₂": {"static": {"r²SCAN": 0.2, "r²SCAN+rVV10": 0.12, "PBEsol": 0.11, "RPBE": 0.2}, "with zero-point energies": {"r²SCAN": -0.11, "r²SCAN+rVV10": -0.2, "PBEsol": -0.21, "RPBE": -0.1}}}, "agreement": "r²SCAN, r²SCAN+rVV10, PBEsol and RPBE put the static solution energy from α-rhombohedral B from 0.05 to 0.09 eV, a spread of 50% of r²SCAN's value.", "log₁₀ of the solubility in this form": {"under B₂H₆ and H₂": {"100 °C": {"r²SCAN": 4.5, "r²SCAN+rVV10": 5.7, "PBEsol": 5.8, "RPBE": 4.4}, "400 °C": {"r²SCAN": 4.6, "r²SCAN+rVV10": 5.2, "PBEsol": 5.3, "RPBE": 4.5}, "800 °C": {"r²SCAN": 4.8, "r²SCAN+rVV10": 5.2, "PBEsol": 5.2, "RPBE": 4.7}}}, "r²SCAN's lowest form": {"form": "The guest lies 1.99 Å from the nearest site, which is one of Ti.", "guest's nearest atoms' distances, Å": {"Al": [2.08, 2.08], "Ti": [2.11, 2.11, 2.11, 2.11]}, "guest's Bader charge, e": -2.69, "guest's Bader volume, Å³": 16.8, "quanta of the guest's vibrations, meV": [81, 81, 84], "relaxation volume, Å³": 9.5, "strain energy of the fixed cell, eV": 0.02, "atoms around the guest (x y z from it, Å)": "Al 0.00 0.00 2.08; Al 0.00 0.00 -2.08; Ti -1.49 -1.49 0.00; Ti -1.49 1.49 0.00; Ti 1.49 -1.49 0.00; Ti 1.49 1.49 0.00; Al -2.84 0.00 2.04; Al 2.84 0.00 2.04; Al 0.00 2.84 2.04; Al 0.00 -2.84 2.04; Al -2.84 0.00 -2.04; Al 2.84 0.00 -2.04; Al 0.00 2.84 -2.04; Al 0.00 -2.84 -2.04"}}, "at the Al vacancy": {"lone vacancy's formation energy, eV": {"r²SCAN": 3.06, "r²SCAN+rVV10": 3.13, "PBEsol": 2.88, "RPBE": 2.72}, "solution energy, with the making of the vacancy, eV": {"from α-rhombohedral B": {"static": {"r²SCAN": 1.78, "r²SCAN+rVV10": 1.76, "PBEsol": 1.61, "RPBE": 1.74}}, "from B₂H₆, leaving H₂": {"static": {"r²SCAN": 1.91, "r²SCAN+rVV10": 1.79, "PBEsol": 1.67, "RPBE": 1.88}, "with zero-point energies": {"r²SCAN": 1.5, "r²SCAN+rVV10": 1.38, "PBEsol": 1.27, "RPBE": 1.48}}}, "binding energy, eV": {"static": {"r²SCAN": 1.36, "r²SCAN+rVV10": 1.46, "PBEsol": 1.32, "RPBE": 1.04}, "with zero-point energies": {"r²SCAN": 1.45, "r²SCAN+rVV10": 1.55, "PBEsol": 1.41, "RPBE": 1.13}}, "agreement": "r²SCAN, r²SCAN+rVV10, PBEsol and RPBE put the static binding energy from 1.04 to 1.46 eV, a spread of 31% of r²SCAN's value.", "log₁₀ of the vacancies per host atom that would trap half of the guests": {"100 °C": {"r²SCAN": -20.8, "r²SCAN+rVV10": -22.2, "PBEsol": -20.2, "RPBE": -16.5}, "400 °C": {"r²SCAN": -12.4, "r²SCAN+rVV10": -13.2, "PBEsol": -12.1, "RPBE": -10.0}, "800 °C": {"r²SCAN": -8.5, "r²SCAN+rVV10": -9.1, "PBEsol": -8.4, "RPBE": -7.1}}, "in r²SCAN": {"form": "The guest is on a site of Al, 0.0 Å from its centre.", "guest's nearest atoms' distances, Å": {"Ti": [2.72, 2.72, 2.72, 2.72, 2.72, 2.72, 2.72, 2.72], "Al": [2.82, 2.82, 2.82, 2.82]}, "guest's Bader charge, e": -1.55, "guest's Bader volume, Å³": 17.7, "quanta of the guest's vibrations, meV": [15, 15, 36], "relaxation volume, Å³": -11.1, "strain energy of the fixed cell, eV": 0.03, "atoms around the guest (x y z from it, Å)": "Ti 1.36 -1.36 -1.92; Ti 1.36 1.36 -1.92; Ti -1.36 -1.36 -1.92; Ti -1.36 1.36 -1.92; Ti 1.36 1.36 1.92; Ti 1.36 -1.36 1.92; Ti -1.36 1.36 1.92; Ti -1.36 -1.36 1.92; Al 0.00 2.82 0.00; Al 0.00 -2.82 0.00; Al -2.82 0.00 0.00; Al 2.82 0.00 0.00"}}, "at the Ti vacancy": {"lone vacancy's formation energy, eV": {"r²SCAN": 2.07, "r²SCAN+rVV10": 2.14, "PBEsol": 1.97, "RPBE": 1.8}, "solution energy, with the making of the vacancy, eV": {"from α-rhombohedral B": {"static": {"r²SCAN": 1.92, "r²SCAN+rVV10": 1.9, "PBEsol": 1.67, "RPBE": 1.74}}, "from B₂H₆, leaving H₂": {"static": {"r²SCAN": 2.04, "r²SCAN+rVV10": 1.93, "PBEsol": 1.73, "RPBE": 1.88}, "with zero-point energies": {"r²SCAN": 1.64, "r²SCAN+rVV10": 1.53, "PBEsol": 1.33, "RPBE": 1.49}}}, "binding energy, eV": {"static": {"r²SCAN": 0.23, "r²SCAN+rVV10": 0.33, "PBEsol": 0.35, "RPBE": 0.13}, "with zero-point energies": {"r²SCAN": 0.32, "r²SCAN+rVV10": 0.41, "PBEsol": 0.43, "RPBE": 0.21}}, "agreement": "r²SCAN, r²SCAN+rVV10, PBEsol and RPBE put the static binding energy from 0.13 to 0.35 eV, a spread of 96% of r²SCAN's value.", "log₁₀ of the vacancies per host atom that would trap half of the guests": {"100 °C": {"r²SCAN": -5.4, "r²SCAN+rVV10": -6.7, "PBEsol": -7.0, "RPBE": -4.0}, "400 °C": {"r²SCAN": -3.8, "r²SCAN+rVV10": -4.5, "PBEsol": -4.7, "RPBE": -3.0}, "800 °C": {"r²SCAN": -3.1, "r²SCAN+rVV10": -3.5, "PBEsol": -3.6, "RPBE": -2.6}}, "in r²SCAN": {"form": "The guest is on a site of Ti, 0.07 Å from its centre.", "guest's nearest atoms' distances, Å": {"Ti": [2.52, 2.52, 2.52, 2.52], "Al": [2.8, 2.8, 2.8, 2.8, 2.9, 2.9, 2.9, 2.9]}, "guest's Bader charge, e": -1.3, "guest's Bader volume, Å³": 16.0, "quanta of the guest's vibrations, meV": [2, 33, 33], "relaxation volume, Å³": -9.8, "strain energy of the fixed cell, eV": 0.02, "atoms around the guest (x y z from it, Å)": "Ti 0.00 2.52 0.07; Ti 0.00 -2.52 0.07; Ti -2.52 0.00 0.07; Ti 2.52 0.00 0.07; Al -1.38 1.38 -2.00; Al -1.38 -1.38 -2.00; Al 1.38 1.38 -2.00; Al 1.38 -1.38 -2.00; Al -1.39 1.39 2.14; Al -1.39 -1.39 2.14; Al 1.39 1.39 2.14; Al 1.39 -1.39 2.14"}}}, "notes_on_the_results": {"doubts": ["At the guest at the Ti vacancy the guest is hardly held in one direction, so it was given a force constant of 0.3 eV/Å² there, and its entropy is rough."]}, "run_times": ["a perfect crystal, relaxed in r²SCAN in VASP, 5 runs (1 to 12 atoms): 39 to 417 s each on 32 vCPUs (AMD EPYC, Intel Xeon).", "a perfect crystal, relaxed in PBEsol in VASP, 4 runs (1 to 12 atoms): 27 to 209 s each on 32 vCPUs (AMD EPYC, Intel Xeon).", "a perfect crystal, relaxed in RPBE in VASP, 4 runs (1 to 12 atoms): 27 to 324 s each on 32 vCPUs (AMD EPYC).", "a perfect crystal, relaxed in r²SCAN+rVV10 in VASP, 4 runs (1 to 12 atoms): 52 to 400 s each on 32 vCPUs (AMD EPYC, Intel Xeon).", "a reference gas, relaxed in r²SCAN in VASP, with its vibrations, 2 runs (2 to 8 atoms): 197 to 926 s each on 16 vCPUs (AMD EPYC).", "a reference gas, relaxed in PBEsol in VASP, with its vibrations, 2 runs (2 to 8 atoms): 195 to 347 s each on 16 vCPUs (AMD EPYC).", "a reference gas, relaxed in RPBE in VASP, with its vibrations, 2 runs (2 to 8 atoms): 90 to 338 s each on 16 vCPUs (AMD EPYC).", "a reference gas, relaxed in r²SCAN+rVV10 in VASP, with its vibrations, 2 runs (2 to 8 atoms): 550 to 2,376 s each on 16 vCPUs (AMD EPYC).", "single points in r²SCAN and r²SCAN+rVV10 in VASP, with Bader charges by critic2, and r²SCAN's levels on the fine mesh, 8 runs (95 to 97 atoms): 2,864 to 4,743 s each on 32 vCPUs (AMD EPYC, Intel Xeon).", "a PBEsol single point in VASP, on the coarse mesh, 8 runs (95 to 97 atoms): 513 to 855 s each on 16 vCPUs (AMD EPYC).", "a RPBE single point in VASP, on the coarse mesh, 8 runs (95 to 97 atoms): 508 to 1,683 s each on 16 vCPUs (AMD EPYC).", "a search for forms and paths with the learned potential PET-MAD-S 1.6, which only proposes structures (97 atoms): 501 s on 8 vCPUs (Intel Xeon).", "a search for forms and paths with the learned potential PET-OMat-S 1.0, which only proposes structures (97 atoms): 243 s on 8 vCPUs (Intel Xeon).", "the choice of the next runs, with any further paths from the learned potential PET-MAD-S 1.6, 4 runs: 2 to 3 s each on 4 vCPUs (AMD EPYC).", "a r²SCAN single point in VASP, to screen a proposed structure, 16 runs (95 to 97 atoms): 561 to 1,004 s each on 16 vCPUs (AMD EPYC, Intel Xeon).", "a r²SCAN relaxation in VASP, with the guest's force constants, 6 runs (96 to 97 atoms): 1,514 to 1,931 s each on 32 vCPUs (AMD EPYC, Intel Xeon).", "a r²SCAN search for a saddle in VASP, with the guest's force constants and a descent to its ends, 2 runs (97 atoms): 4,157 to 5,509 s each on 32 vCPUs (AMD EPYC).", "PBEsol single points in VASP, with and without spin, 4 runs (96 to 97 atoms): 1,427 to 2,603 s each on 16 vCPUs (AMD EPYC, Intel Xeon).", "a search for single sites' forms with the learned potential PET-MAD-S 1.6, which only proposes structures, 2 runs (95 atoms): 274 to 275 s each on 4 vCPUs (AMD EPYC).", "a search for single sites' forms with the learned potential PET-OMat-S 1.0, which only proposes structures, 2 runs (95 atoms): 157 to 168 s each on 4 vCPUs (AMD EPYC).", "a r²SCAN relaxation in VASP, 3 runs (95 atoms): 1,170 to 1,237 s each on 32 vCPUs (AMD EPYC, Intel Xeon).", "a search for the guest's forms at a vacancy with the learned potential PET-MAD-S 1.6, which only proposes structures, 4 runs (96 atoms): 137 to 191 s each on 8 vCPUs (AMD EPYC).", "a search for the guest's forms at a vacancy with the learned potential PET-OMat-S 1.0, which only proposes structures, 2 runs (96 atoms): 105 to 113 s each on 8 vCPUs (AMD EPYC)."]}